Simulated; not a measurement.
{"what": "One H atom of 5 eV hits a monolayer of MoS₂, along the normal, as an ion from a plasma would", "aimed_at": "point 1 of an evenly scattered sequence", "series": "Other records change one of the energy, the projectile, the angle, the aim and the surface.", "method": "Born–Oppenheimer dynamics on r²SCAN forces from plane-wave PAW DFT in VASP, at a cutoff of 400 eV, with the PAW files S_GW, Mo_sv_GW and H_GW, the Γ point, Gaussian smearing of 0.08 eV and no dipole correction. Our script moved the atoms by velocity Verlet, with a varying time step. The slab was relaxed in r²SCAN, to forces of 0.01 eV/Å, and starts at rest, with no thermal or zero-point motion. The H arrives as a neutral atom with 5 eV far from the surface, and stands for an ion that has been neutralised on its way in. It starts spin-polarised, and the total spin is free to change. Atoms over 7.1 Å to the side of the first contact have a weak friction, which takes up what would have spread sideways, unless the projectile has touched them or they're off their sites. Spin-polarised states are tried as atoms come loose. They're also tried every 70 steps while a bond is broken. If a trial's state is lower, and the atom or group that gains the moment is loose, that gets the difference back as motion, having been pulled back by too high a state. Otherwise the difference is lost. Whatever comes clear of the slab is taken out of the cell, and its energy is corrected for the rest of its way by calculating it and the slab apart. The run ends 60 fs after the last atom had 1 eV or was on its way out, or at a limit of time or steps. It goes on for up to 510 fs after the hardest collision while a halogen, or a projectile heavier than He, is driven in and most of the energy is potential, since it may then rebound. If a bond has changed, or the slab has gained or lost an atom, it's then relaxed with its back held, which is a sudden quench.", "surface": "The sheet has the bulk crystal's lattice, and hangs free. For this impact it was repeated sideways, to 2.25 times the area. The cell is Mo₃₆S₇₂, over 314 Å², and 3.1 Å thick.", "known_errors": "This is one trajectory, and no yield or mean. The first collision changes smoothly with the aim and the energy, but what leaves and what damage stays can change wholly with a shift of a few tenths of an Å, as a real surface's vibrations would bring. The surface is undamaged, where one under a plasma is soon disordered. The electrons stay in their ground state, so an ion's neutralisation energy and any heating of the electrons are left out. Along the part of its path that lies no more than 1 Å outside the slab, Lindhard and Scharff's formula puts the projectile's loss to them at 0.8 eV (16% of its energy), which is only a rough guide for so slow an atom. The usual cells' sizes and frictions were tested with the learned potential NEP89 and a ZBL repulsion, on 780 impacts of Ar at 25 to 75 eV on 13 surfaces, against cells of about 800 to 1,500 atoms, which for the amorphous ones were wider but no deeper. The projectile's fate was the same in 97%, and the energy that it kept differed by a mean 0.4% of the impact's. Where either cell lost an atom off its top, both lost as many in about 70%. The counts of broken bonds differed by 28% of their mean. The sheet has no substrate, which would stiffen it, and could catch or send back what passes through. This sort of impact hasn't been checked against measurements.", "doubts": ["Some of these results are doubtful; see the notes after them."], "depths": "Depths count down from the host's top, which is the highest atom of its own elements in the slab at rest, outside any loose molecule, and are negative above that. Bonds are judged by distance.", "first_atoms_near_the_line_of_flight_in_r²SCAN": [{"atom": "S", "depth_Å": 0.0, "off_the_line_by_Å": 1.44, "bonded_to": "3 Mo", "its_shortest_bond_Å": 2.4, "Bader_charge_e": -0.65}, {"atom": "S", "depth_Å": 0.0, "off_the_line_by_Å": 1.89, "bonded_to": "3 Mo", "its_shortest_bond_Å": 2.4, "Bader_charge_e": -0.65}, {"atom": "Mo", "depth_Å": 1.56, "off_the_line_by_Å": 1.42, "bonded_to": "6 S", "its_shortest_bond_Å": 2.4, "Bader_charge_e": 1.29}, {"atom": "Mo", "depth_Å": 1.56, "off_the_line_by_Å": 1.91, "bonded_to": "6 S", "its_shortest_bond_Å": 2.4, "Bader_charge_e": 1.29}], "outcome_in_r²SCAN": "The H goes right through the slab, and keeps 4.83 eV (96.6% of its energy). Nothing else leaves within 95 fs. No bond is left broken or new.", "the_trajectory_in_r²SCAN": {"fs": 95, "steps": 128, "its_closest_approaches_Å": {"Mo": 1.53, "S": 1.38}, "what_came_clear": [{"what": "H", "through": "the back", "clear_after_fs": 32, "kinetic_energy_far_away_eV": 4.83, "degrees_from_the_normal": 26, "turned_by_degrees": 26, "cost_of_the_rest_of_its_way_when_taken_out_eV": 0.02}], "greatest_kinetic_energy_of_one_of_the_slab's_atoms_eV": {"S": {"in_the_trajectory": 0.03, "from_a_head-on_collision_of_two_free_atoms": 0.59}, "Mo": {"in_the_trajectory": 0.02, "from_a_head-on_collision_of_two_free_atoms": 0.21}}, "where_the_energy_is_at_the_end_eV": {"the_motion_of_all_that_left": 4.83, "the_motion_of_all_that_stayed": 0.09, "potential_energy": 0.04, "taken_up_by_friction": 0.0, "lost_in_changes_of_electronic_state": 0.0, "lost_by_the_total's_error": 0.04}, "some_steps": {"columns": ["fs", "the projectile's depth, Å", "its kinetic energy, eV", "its nearest atom, Å", "the slab's kinetic energy, eV", "the potential energy, eV"], "rows": [[0.3, -2.66, 5.05, "S 3.02", 0.0, -0.05], [2.3, -2.03, 5.08, "S 2.49", 0.0, -0.08], [4.3, -1.4, 5.15, "S 2.00", 0.0, -0.15], [6.3, -0.77, 5.23, "S 1.62", 0.0, -0.23], [8.3, -0.14, 4.71, "S 1.39", 0.01, 0.27], [10.5, 0.49, 4.42, "S 1.44", 0.02, 0.55], [12.7, 1.11, 4.52, "Mo 1.54", 0.04, 0.43], [16.8, 2.3, 4.77, "Mo 1.79", 0.07, 0.15], [21.1, 3.46, 4.83, "S 1.40", 0.07, 0.07], [27.1, 5.18, 4.91, "S 2.15", 0.06, 0.0], [31.2, 6.32, 4.86, "S 3.19", 0.04, 0.07], [73.4, null, null, null, 0.04, 0.09]]}}, "the_hardest_collision": {"about": "The step with the greatest force on the projectile, before anything had left. Its potential energy counts from the slab at rest and the projectile far away, and is a single point in each method on r²SCAN's structures.", "fs": 12.7, "depth_Å": 1.11, "nearest_atom": "Mo", "distance_Å": 1.54, "r²SCAN_force_eV_per_Å": 3.3, "the_projectile's_kinetic_energy_eV": 4.52, "potential_energy_eV": {"r²SCAN": 0.43, "r²SCAN+rVV10": 0.39, "PBEsol": 0.17, "RPBE": 0.63, "HSE06": 0.51}, "the_methods'_spread": "0.46 eV, which is 9% of the impact's energy"}, "starting_structure": {"about": "36 atoms at and beneath the first contact, relaxed in r²SCAN. All places are in Cartesian Å, with x and y from the aim, and z from the host's top. The line of flight crosses x = y = 0 at z = 2.00.", "cell": [[-19.039, 0.0, 0.0], [-9.52, -16.488, 0.0], [0.0, 0.0, 17.1]], "r²SCAN_gap_on_these_k-points_eV": 1.78, "atoms": ["S 0.26 -1.41 0.00", "S -1.33 1.34 0.00", "S 1.84 1.34 0.00", "S -2.92 -1.41 0.00", "S 3.43 -1.41 0.00", "S 0.26 4.08 0.00", "S -1.33 -4.16 0.00", "S 1.84 -4.16 0.00", "S -4.50 1.34 0.00", "S -2.92 4.08 0.00", "S 5.02 1.34 0.00", "S 3.43 4.08 0.00", "Mo -1.33 -0.50 -1.56", "Mo 1.84 -0.50 -1.56", "Mo 0.26 2.25 -1.56", "Mo 0.26 -3.25 -1.56", "Mo -2.92 2.25 -1.56", "Mo 3.43 2.25 -1.56", "Mo -2.92 -3.25 -1.56", "Mo -4.50 -0.50 -1.56", "Mo 3.43 -3.25 -1.56", "Mo 5.02 -0.50 -1.56", "Mo -1.33 5.00 -1.56", "Mo 1.84 5.00 -1.56", "S 0.26 -1.41 -3.11", "S -1.33 1.33 -3.11", "S 1.84 1.33 -3.11", "S -2.92 -1.41 -3.11", "S 3.43 -1.41 -3.11", "S 0.26 4.08 -3.11", "S -1.33 -4.16 -3.11", "S 1.84 -4.16 -3.11", "S -4.50 1.33 -3.11", "S -2.92 4.08 -3.11", "S 5.02 1.33 -3.11", "S 3.43 4.08 -3.11"]}, "notes_on_the_results": {"doubts": ["The total energy's final error, of 0.04 eV (under 1% of the impact's energy), is over a tenth of the little that the projectile lost."]}, "run_times": ["r²SCAN relaxation in VASP (108 atoms): 1,553 s on 32 vCPUs (AMD EPYC).", "single points of a free atom or molecule in VASP, in several spin states (r²SCAN) (1 atoms): 30 s on 16 vCPUs (AMD EPYC).", "a leg of a r²SCAN trajectory in VASP, 4 runs (109 atoms): 5,353 to 7,447 s each on 32 vCPUs (AMD EPYC, Intel Xeon).", "single points in VASP (r²SCAN, r²SCAN+rVV10, PBEsol, RPBE), 2 runs (108 to 109 atoms): 1,070 to 1,360 s each on 32 vCPUs (AMD EPYC, Intel Xeon).", "single points of a free atom or molecule in VASP, in several spin states (r²SCAN, r²SCAN+rVV10, PBEsol, RPBE) (1 atoms): 65 s on 16 vCPUs (AMD EPYC).", "r²SCAN single point in VASP, with Bader's charges by critic2 (108 atoms): 309 s on 32 vCPUs (AMD EPYC).", "single points in VASP (r²SCAN, HSE06), 2 runs (108 to 109 atoms): 3,628 to 8,200 s each on 32 vCPUs (AMD EPYC).", "single points of a free atom or molecule in VASP, in several spin states (r²SCAN, HSE06) (1 atoms): 119 s on 16 vCPUs (AMD EPYC)."]}